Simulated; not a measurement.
{"material": "Pnma SrCaSn(100) on F-43m BeS(110)", "family": "junctions of semiconductors and insulators", "design": {"substrate": "BeS", "film": "SrCaSn", "fit": 1}, "method": "One abrupt interface between two stoichiometric slabs in vacuum, at 0 K, with the film strained to the substrate. Indices are on the axes of each space group's standard setting. Each crystal was relaxed beforehand in r²SCAN+rVV10 in VASP. The learned potential PET-MAD ranked its faces and endings, and with D3 chose the arrangement, and but for magnetic metals and some other magnets set the film's thinning and inner displacements and each slab's far face, which DFT holds as they are. r²SCAN+rVV10 in our DFT code (PAW, 480 eV, dipole correction) relaxed up to 6 Å on each side of the interface, and the same atoms of each slab alone, for up to three pairs of endings. The values are those of the pair with the highest work of separation less the cost of its two cuts, which is the potential's less what the bare slabs gain in DFT. Band edges are those of the unstrained bulk crystals in HSE06, plus any spin–orbit shift from r²SCAN in VASP, lined up by the atoms' potentials in each slab's middle, and followed to the interface along any field there.", "check_against_measurements": {"summary": "The valence offsets were compared with published measurements on 103 pairs, whatever face was measured, and the conduction offsets on 40, many of them derived from measured gaps. They were 0.91 and 0.93 eV off (root mean square). Half of the valence offsets were within 0.38 eV, but 19 missed by over 1 eV, and the worst by 3.9 eV. Sorted afterwards, those with a face that is said to be made neutral by a partly filled plane, or with a warning of a field, did no better than predicting no change, and those with a gap of over 6 eV were about 1.2 eV off. The work and the dipole are unchecked. About a fifth of the library was added after this comparison: most of its magnets, ordered alloys and semimetals, every crystal of over 24 atoms, and those with Pr, Nd or a noble gas.", "properties": {"valence offset": {"bar": "missed, with a mean error in a change of 0.92 eV, against a bar of 0.35 and 1.76 for predicting no change", "least_change_taken_as_resolved": "0.95 eV"}, "conduction offset": {"bar": "missed, with a mean error in a change of 0.70 eV, against a bar of 0.35 and 1.42 for predicting no change", "least_change_taken_as_resolved": "0.95 eV"}}}, "known_limit": "Our DFT code often warns that a k-mesh, which is shifted off Γ, lacks the crystal's symmetry. For 107 bulk crystals with that warning, the HSE06 gaps were within 0.1 eV of VASP's. Its effect on the slabs is untested.", "warnings": ["Nothing tests how far the two crystals would react in time, or whether this interface could be grown. Other faces, endings or oxygen contents can give very different values."], "substrate": {"formula": "BeS", "space_group": "F-43m", "lattice_lengths_A": [4.865, 4.865, 4.865], "face": "(110)", "cells_in_the_ending": 1, "outer_planes_before_relaxing": "BeS, BeS at 1.7 Å", "on_the_relaxed_bare_face": "each element's outermost atom lies at a depth of 0.0 Å for S and 0.5 Å for Be", "hse06_gap_eV": 4.08, "r2scan_rvv10_gap_without_spin_orbit_coupling_eV": 3.53, "spin_orbit_coupling_included": false, "bare_ionisation_energy_eV": 7.18, "bare_electron_affinity_eV": 3.1}, "film": {"formula": "SrCaSn", "space_group": "Pnma", "lattice_lengths_A": [8.417, 5.141, 9.607], "face": "(100)", "cells_in_the_ending": 1, "outer_planes_before_relaxing": "Sr, Ca at 1.1 Å, Sn₂ at 1.9 Å, Ca at 2.8 Å", "on_the_relaxed_bare_face": "each element's outermost atom lies at a depth of 0.0 Å for Sr, 0.6 Å for Ca and 1.3 Å for Sn", "note": "The lattice lengths are the unstrained crystal's, and the bare levels the strained film's.", "hse06_gap_eV": 0.62, "r2scan_rvv10_gap_without_spin_orbit_coupling_eV": 0.57, "spin_orbit_coupling_included": true, "bare_ionisation_energy_eV": 2.48, "bare_electron_affinity_eV": 1.86}, "fit": "2 cells of SrCaSn(100) on 6 of BeS(110), with [001] along [001], in 100.4 Å² and 204 atoms; the film is strained by +1.3% and +0.4% in the plane and −0.7% along its normal", "values": {"valence_offset_eV": 3.02, "conduction_offset_eV": -0.44, "work_of_separation_J_per_m2": 0.64, "shortest_distance_across_A": 2.66, "interface_dipole_eV": -1.68, "alignment": "straddling (type I), with the lower conduction edge in SrCaSn and the higher valence edge in SrCaSn"}, "standard_errors": {}, "definitions": {"valence_offset_eV": "The film's valence edge less the substrate's.", "conduction_offset_eV": "The film's conduction edge less the substrate's.", "work_of_separation_J_per_m2": "The energy to part the interface into two relaxed slabs, with the film still strained.", "shortest_distance_across_A": "The shortest distance between an atom of the substrate and one of the film.", "interface_dipole_eV": "How far joining raises the film's levels against the substrate's, from where a common vacuum level puts them."}, "search": ["the learned potential PET-MAD, with D3's dispersion, relaxed 32 placings, and has a work of separation of 0.81 J/m² for this one", "BeS ends, before relaxing and in one cell of its face, in BeS, BeS at 1.7 Å", "SrCaSn ends, before relaxing and in one cell of its face, in Sr, Ca at 1.1 Å, Sn₂ at 1.9 Å, Ca at 2.8 Å"], "other_endings": [], "bonding": "shortest distance across 2.66 Å (Ca–S, the film's atom first); contacts within 1.17 times their covalent radii and 0.7 Å of both atoms' shortest: Ca–S 3.0 per nm² at 2.66–2.84 Å, Sr–S 4.0 per nm² at 2.76–3.39 Å, Sr–Be 4.0 per nm² at 3.23–3.31 Å", "structure": {"cell_A": [[0.0, 9.729, 0.0], [-10.32, 0.0, 0.0], [0.0, 0.0, 57.6]], "symbols": "Be S Be S Be S Be S Be S Be S Be S Be S Be S Be S Be S Be S Be S Be S Be S Be S Be S Be S Be S Be S Be S Be S Be S Be S Be S Be S Be S Be S Be S Be S Be S Be S Be S Be S Be S Be S Be S Be S Be S Be S Be S Be S Be S Be S Be S Be S Be S Be S Be S Be S Be S Be S Be S Be S Be S Be S Be S Be S Be S Be S Be S Be S Be S Be S Be S Be S Sr Ca Sn Sn Ca Sr Sr Ca Sn Sn Ca Sr Sr Ca Sn Sn Ca Sr Sr Ca Sn Sn Ca Sr Sr Ca Sn Sn Ca Sr Sr Ca Sn Sn Ca Sr Sr Ca Sn Sn Ca Sr Sr Ca Sn Sn Ca Sr Sr Ca Sn Sn Ca Sr Sr Ca Sn Sn Ca Sr Sr Ca Sn Sn Ca Sr Sr Ca Sn Sn Ca Sr", "substrate_atoms": 132, "positions_from_the_learned_potential_A": [[-6.88, 9.39, 7.55], [-5.16, 3.59, 7.06], [-5.16, 2.43, 8.81], [-6.88, 1.22, 8.86], [-6.88, 9.73, 10.59], [-5.16, 3.64, 10.56], [-5.16, 2.43, 12.29], [-6.88, 1.22, 12.29], [-6.88, 0.0, 14.01], [-5.16, 3.65, 14.01], [-5.16, 2.43, 15.73], [-6.88, 1.22, 15.73], [-6.88, 0.0, 17.45], [-5.16, 3.65, 17.45], [-5.16, 2.43, 19.17], [-6.88, 1.22, 19.17], [-6.89, 9.71, 20.82], [-5.16, 3.67, 20.88], [-5.17, 2.43, 22.55], [-6.88, 1.24, 22.54], [-6.87, 9.49, 23.89], [-5.18, 3.52, 24.35], [-6.88, 4.53, 7.55], [-5.16, 8.45, 7.06], [-5.16, 7.3, 8.81], [-6.88, 6.08, 8.86], [-6.88, 4.86, 10.59], [-5.16, 8.51, 10.56], [-5.16, 7.3, 12.29], [-6.88, 6.08, 12.29], [-6.88, 4.86, 14.01], [-5.16, 8.51, 14.01], [-5.16, 7.3, 15.73], [-6.88, 6.08, 15.73], [-6.88, 4.86, 17.45], [-5.16, 8.51, 17.45], [-5.16, 7.3, 19.17], [-6.88, 6.08, 19.17], [-6.89, 4.88, 20.83], [-5.16, 8.51, 20.9], [-5.16, 7.32, 22.62], [-6.89, 6.12, 22.63], [-6.87, 4.47, 23.78], [-5.16, 8.5, 24.41], [-3.44, 9.39, 7.55], [-1.72, 3.59, 7.06], [-1.72, 2.43, 8.81], [-3.44, 1.22, 8.86], [-3.44, 9.73, 10.59], [-1.72, 3.64, 10.56], [-1.72, 2.43, 12.29], [-3.44, 1.22, 12.29], [-3.44, 0.0, 14.01], [-1.72, 3.65, 14.01], [-1.72, 2.43, 15.73], [-3.44, 1.22, 15.73], [-3.44, 0.0, 17.45], [-1.72, 3.65, 17.45], [-1.72, 2.43, 19.17], [-3.44, 1.22, 19.17], [-3.43, 9.72, 20.82], [-1.72, 3.68, 20.89], [-1.73, 2.48, 22.59], [-3.44, 1.25, 22.55], [-3.47, 9.5, 23.89], [-1.75, 3.61, 24.38], [-3.44, 4.53, 7.55], [-1.72, 8.45, 7.06], [-1.72, 7.3, 8.81], [-3.44, 6.08, 8.86], [-3.44, 4.86, 10.59], [-1.72, 8.51, 10.56], [-1.72, 7.3, 12.29], [-3.44, 6.08, 12.29], [-3.44, 4.86, 14.01], [-1.72, 8.51, 14.01], [-1.72, 7.3, 15.73], [-3.44, 6.08, 15.73], [-3.44, 4.86, 17.45], [-1.72, 8.51, 17.45], [-1.72, 7.3, 19.17], [-3.44, 6.08, 19.17], [-3.44, 4.88, 20.83], [-1.71, 8.5, 20.89], [-1.66, 7.29, 22.6], [-3.44, 6.11, 22.64], [-3.48, 4.49, 23.85], [-1.71, 8.59, 24.29], [-0.0, 9.39, 7.55], [-8.6, 3.59, 7.06], [-8.6, 2.43, 8.81], [-10.32, 1.22, 8.86], [-10.32, 9.73, 10.59], [-8.6, 3.64, 10.56], [-8.6, 2.43, 12.29], [0.0, 1.22, 12.29], [-10.32, 0.0, 14.01], [-8.6, 3.65, 14.01], [-8.6, 2.43, 15.73], [-10.32, 1.22, 15.73], [-10.32, 0.0, 17.45], [-8.6, 3.65, 17.45], [-8.6, 2.43, 19.17], [-10.32, 1.22, 19.17], [-0.0, 9.73, 20.82], [-8.6, 3.68, 20.89], [-8.6, 2.47, 22.58], [-0.0, 1.29, 22.55], [-10.32, 9.53, 23.87], [-8.56, 3.57, 24.38], [-0.0, 4.53, 7.55], [-8.6, 8.45, 7.06], [-8.6, 7.3, 8.81], [-10.32, 6.08, 8.86], [-10.32, 4.86, 10.59], [-8.6, 8.51, 10.56], [-8.6, 7.3, 12.29], [0.0, 6.08, 12.29], [-10.32, 4.86, 14.01], [-8.6, 8.51, 14.01], [-8.6, 7.3, 15.73], [-10.32, 6.08, 15.73], [-10.32, 4.86, 17.45], [-8.6, 8.51, 17.45], [-8.6, 7.3, 19.17], [-10.32, 6.08, 19.17], [-10.32, 4.91, 20.91], [-8.61, 8.5, 20.9], [-8.67, 7.3, 22.61], [-10.32, 6.04, 22.76], [-10.29, 4.8, 24.67], [-8.62, 8.58, 24.33], [-10.12, 0.85, 50.54], [-10.13, 4.79, 49.89], [-2.38, 2.78, 49.29], [-10.12, 7.7, 48.74], [-2.38, 9.36, 48.08], [-2.38, 5.7, 47.11], [-10.12, 2.15, 46.68], [-10.12, 8.12, 45.58], [-2.38, 0.16, 44.87], [-10.12, 5.03, 44.67], [-2.38, 3.27, 43.93], [-2.38, 7.04, 42.86], [-10.12, 0.87, 42.5], [-10.12, 4.64, 41.43], [-2.38, 2.88, 40.69], [-10.12, 7.75, 40.49], [-2.38, 9.5, 39.75], [-2.38, 5.73, 38.68], [-10.12, 2.18, 38.32], [-10.12, 8.14, 37.25], [-2.38, 0.16, 36.51], [-10.12, 5.03, 36.31], [-2.38, 3.27, 35.57], [-2.38, 7.04, 34.5], [-10.12, 0.87, 34.13], [-10.12, 4.64, 33.07], [-2.38, 2.88, 32.33], [-10.12, 7.75, 32.13], [-2.36, 9.52, 31.4], [-2.37, 5.73, 30.27], [-10.1, 2.22, 29.72], [-10.11, 8.27, 28.78], [-2.4, 0.21, 28.31], [-10.14, 5.16, 27.45], [-2.51, 3.08, 27.0], [-2.56, 6.95, 26.48], [-4.96, 0.85, 50.54], [-4.97, 4.79, 49.89], [-7.54, 2.78, 49.29], [-4.96, 7.7, 48.74], [-7.54, 9.36, 48.08], [-7.54, 5.7, 47.11], [-4.96, 2.15, 46.68], [-4.96, 8.12, 45.58], [-7.54, 0.16, 44.87], [-4.96, 5.03, 44.67], [-7.54, 3.27, 43.93], [-7.54, 7.04, 42.86], [-4.96, 0.87, 42.5], [-4.96, 4.64, 41.43], [-7.54, 2.88, 40.69], [-4.96, 7.75, 40.49], [-7.54, 9.5, 39.75], [-7.54, 5.73, 38.68], [-4.96, 2.18, 38.32], [-4.96, 8.14, 37.25], [-7.54, 0.16, 36.51], [-4.96, 5.03, 36.31], [-7.54, 3.27, 35.57], [-7.54, 7.04, 34.5], [-4.96, 0.87, 34.13], [-4.96, 4.64, 33.07], [-7.54, 2.88, 32.33], [-4.96, 7.75, 32.13], [-7.56, 9.51, 31.41], [-7.56, 5.72, 30.23], [-4.97, 2.21, 29.91], [-4.96, 8.3, 28.97], [-7.52, 0.24, 28.31], [-4.96, 5.1, 28.04], [-7.35, 3.07, 26.88], [-7.34, 7.0, 26.41]], "relaxed_positions_A": [[-6.88, 9.39, 7.55], [-5.16, 3.59, 7.06], [-5.16, 2.43, 8.81], [-6.88, 1.22, 8.86], [-6.88, 9.73, 10.59], [-5.16, 3.64, 10.56], [-5.16, 2.43, 12.29], [-6.88, 1.22, 12.29], [-6.88, 0.0, 14.01], [-5.16, 3.65, 14.01], [-5.16, 2.43, 15.73], [-6.88, 1.22, 15.73], [-6.88, 0.0, 17.45], [-5.16, 3.65, 17.45], [-5.16, 2.43, 19.17], [-6.88, 1.22, 19.17], [-6.89, 9.71, 20.91], [-5.18, 3.66, 20.87], [-5.22, 2.38, 22.55], [-6.9, 1.15, 22.65], [-6.9, 9.71, 24.51], [-5.25, 3.5, 24.29], [-6.88, 4.53, 7.55], [-5.16, 8.45, 7.06], [-5.16, 7.3, 8.81], [-6.88, 6.08, 8.86], [-6.88, 4.86, 10.59], [-5.16, 8.51, 10.56], [-5.16, 7.3, 12.29], [-6.88, 6.08, 12.29], [-6.88, 4.86, 14.01], [-5.16, 8.51, 14.01], [-5.16, 7.3, 15.73], [-6.88, 6.08, 15.73], [-6.88, 4.86, 17.45], [-5.16, 8.51, 17.45], [-5.16, 7.3, 19.17], [-6.88, 6.08, 19.17], [-6.89, 4.87, 20.84], [-5.16, 8.5, 20.89], [-5.11, 7.34, 22.65], [-6.89, 6.13, 22.62], [-6.9, 4.41, 23.66], [-5.14, 8.54, 24.39], [-3.44, 9.39, 7.55], [-1.72, 3.59, 7.06], [-1.72, 2.43, 8.81], [-3.44, 1.22, 8.86], [-3.44, 9.73, 10.59], [-1.72, 3.64, 10.56], [-1.72, 2.43, 12.29], [-3.44, 1.22, 12.29], [-3.44, 0.0, 14.01], [-1.72, 3.65, 14.01], [-1.72, 2.43, 15.73], [-3.44, 1.22, 15.73], [-3.44, 0.0, 17.45], [-1.72, 3.65, 17.45], [-1.72, 2.43, 19.17], [-3.44, 1.22, 19.17], [-3.44, 9.72, 20.86], [-1.73, 3.68, 20.88], [-1.74, 2.5, 22.6], [-3.46, 1.27, 22.56], [-3.47, 9.59, 24.02], [-1.75, 3.67, 24.32], [-3.44, 4.53, 7.55], [-1.72, 8.45, 7.06], [-1.72, 7.3, 8.81], [-3.44, 6.08, 8.86], [-3.44, 4.86, 10.59], [-1.72, 8.51, 10.56], [-1.72, 7.3, 12.29], [-3.44, 6.08, 12.29], [-3.44, 4.86, 14.01], [-1.72, 8.51, 14.01], [-1.72, 7.3, 15.73], [-3.44, 6.08, 15.73], [-3.44, 4.86, 17.45], [-1.72, 8.51, 17.45], [-1.72, 7.3, 19.17], [-3.44, 6.08, 19.17], [-3.45, 4.89, 20.94], [-1.73, 8.49, 20.85], [-1.73, 7.24, 22.55], [-3.47, 6.05, 22.73], [-3.6, 4.7, 24.56], [-1.73, 8.61, 24.1], [-0.0, 9.39, 7.55], [-8.6, 3.59, 7.06], [-8.6, 2.43, 8.81], [-10.32, 1.22, 8.86], [-10.32, 9.73, 10.59], [-8.6, 3.64, 10.56], [-8.6, 2.43, 12.29], [0.0, 1.22, 12.29], [-10.32, 0.0, 14.01], [-8.6, 3.65, 14.01], [-8.6, 2.43, 15.73], [-10.32, 1.22, 15.73], [-10.32, 0.0, 17.45], [-8.6, 3.65, 17.45], [-8.6, 2.43, 19.17], [-10.32, 1.22, 19.17], [-0.01, 9.72, 20.86], [-8.6, 3.66, 20.87], [-8.57, 2.39, 22.55], [-0.01, 1.28, 22.55], [-10.32, 9.59, 23.99], [-8.56, 3.51, 24.3], [-0.0, 4.53, 7.55], [-8.6, 8.45, 7.06], [-8.6, 7.3, 8.81], [-10.32, 6.08, 8.86], [-10.32, 4.86, 10.59], [-8.6, 8.51, 10.56], [-8.6, 7.3, 12.29], [0.0, 6.08, 12.29], [-10.32, 4.86, 14.01], [-8.6, 8.51, 14.01], [-8.6, 7.3, 15.73], [-10.32, 6.08, 15.73], [-10.32, 4.86, 17.45], [-8.6, 8.51, 17.45], [-8.6, 7.3, 19.17], [-10.32, 6.08, 19.17], [-10.32, 4.89, 20.94], [-8.62, 8.5, 20.89], [-8.68, 7.33, 22.64], [-10.32, 6.05, 22.73], [-10.22, 4.71, 24.58], [-8.66, 8.54, 24.36], [-9.54, 0.89, 50.04], [-9.55, 4.83, 49.39], [-1.8, 2.82, 48.78], [-9.54, 7.74, 48.23], [-1.8, 9.4, 47.57], [-1.8, 5.74, 46.61], [-9.54, 2.19, 46.17], [-9.54, 8.16, 45.07], [-1.8, 0.2, 44.37], [-9.54, 5.07, 44.16], [-1.8, 3.31, 43.42], [-1.8, 7.08, 42.36], [-9.54, 0.91, 41.99], [-9.54, 4.68, 40.93], [-1.8, 2.92, 40.19], [-9.54, 7.79, 39.98], [-1.8, 9.54, 39.24], [-1.8, 5.77, 38.18], [-9.54, 2.22, 37.81], [-9.54, 8.18, 36.75], [-1.8, 0.2, 36.0], [-9.54, 5.07, 35.8], [-1.8, 3.31, 35.06], [-1.8, 7.08, 34.0], [-9.54, 0.91, 33.63], [-9.54, 4.68, 32.56], [-1.8, 2.92, 31.82], [-9.54, 7.79, 31.62], [-1.8, 9.56, 30.93], [-1.8, 5.83, 29.91], [-9.53, 2.2, 29.41], [-9.54, 8.29, 28.35], [-1.81, 0.16, 27.82], [-9.59, 5.1, 27.36], [-1.8, 3.08, 26.9], [-1.81, 6.82, 26.2], [-4.39, 0.89, 50.04], [-4.39, 4.83, 49.39], [-6.96, 2.82, 48.78], [-4.38, 7.74, 48.23], [-6.96, 9.4, 47.57], [-6.96, 5.74, 46.61], [-4.38, 2.19, 46.17], [-4.39, 8.16, 45.07], [-6.96, 0.2, 44.37], [-4.38, 5.07, 44.16], [-6.96, 3.31, 43.42], [-6.96, 7.08, 42.36], [-4.38, 0.91, 41.99], [-4.38, 4.68, 40.93], [-6.96, 2.92, 40.19], [-4.38, 7.79, 39.98], [-6.96, 9.54, 39.24], [-6.96, 5.77, 38.18], [-4.38, 2.22, 37.81], [-4.38, 8.18, 36.75], [-6.96, 0.2, 36.0], [-4.38, 5.07, 35.8], [-6.96, 3.31, 35.06], [-6.96, 7.08, 34.0], [-4.38, 0.91, 33.63], [-4.38, 4.68, 32.56], [-6.96, 2.92, 31.82], [-4.38, 7.79, 31.62], [-6.96, 9.53, 30.81], [-6.97, 5.74, 29.78], [-4.39, 2.2, 29.42], [-4.38, 8.29, 28.36], [-6.96, 0.18, 27.59], [-4.32, 5.09, 27.37], [-6.93, 3.04, 26.54], [-6.94, 6.8, 25.94]], "largest_force_eV_per_A": 0.013}, "run_times": ["structure search with the learned potential PET-MAD and D3 (204 atoms): 380 s on 16 vCPUs (Intel Xeon).", "r²SCAN+rVV10 potentials and edges of a bulk crystal in our DFT code, 2 runs (2 to 12 atoms): 4 to 11 s each on 16 vCPUs (AMD EPYC).", "HSE06 band edges of a bulk crystal in our DFT code, 2 runs (2 to 12 atoms): 6 to 14 s each on 16 vCPUs (AMD EPYC).", "r²SCAN+rVV10 relaxation of a slab in our DFT code, 3 runs (72 to 204 atoms): 47 to 1,842 s each on 16 vCPUs (AMD EPYC, Intel Xeon).", "r²SCAN+rVV10 single point of a slab in our DFT code, 3 runs (72 to 204 atoms): 35 to 187 s each on 16 vCPUs (AMD EPYC, Intel Xeon)."]}